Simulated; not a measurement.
{"series": "Thermal ALD from MoCl5 and O2 and then H2", "what_changes": "the film or its face", "about": "These values are gathered from the members' own records, and the series may have further members that aren't given here. A pair of members is compared in the methods that have both. The methods disagree on it if two put it in opposite orders, each by more than any stated margin, and it's otherwise too close to tell if one is within that margin. Signs are counted likewise. A percentage is null where the mean size is within the margin. Agreement between methods doesn't show that they're right.", "quantities": [{"quantity": "the width of the film's window of self-limited growth up to 400 °C, in K (25 for each temperature in it)", "methods_and_checks": ["Our own mean-field simulations of thermal ALD on one face of the film, every 25 °C from 50 to 650 °C, with rate constants from plane-wave DFT: rev-vdW-DF2's structures and vibrations, and each functional's single points. Doses are 10 Pa of the precursor for 2 s and 100 Pa of each co-reactant for 10 s. optB88-vdW is close kin to rev-vdW-DF2, and RPBE has no dispersion, which can give a molecule a false barrier to landing. The model has only the film's own surface and buries free carbon only where a quantity says so, so it can miss the decomposition that ends a real window. It assumes that by-products never return, so that an uphill cycle can run, that a dose of Si or B limits itself, and that just one layer of a compound film can react in a cycle, and mixes freely. It also assumes that H and a co-reactant's own species don't crowd the precursor's, though in DFT's layers they do. Many windows rest on that, so a note gives rev-vdW-DF2's value with shared crowding where it differs. Each cycle has its own list of steps, whose choice can change a carbon-bearing precursor's growth hundreds of times, and decide whether there is any. A full layer can jam, since a step's products need their whole size in it, which can give a false lack of growth. Growth can be very sensitive to those sizes: making one residue 7% smaller cut one cycle's a hundredfold, and giving fragments that differ only in H their own sizes, in place of one, moved some onsets by over 200 K, in several functionals alike. Growth counts as the film's where it's near its composition, the precursor doesn't go on depositing with its residues, and no one foreign solid stays favoured, with over one atom a nm² of its foreign elements on the face, through all the doses (in unlimited growth, the precursor's) of the last cycle, or of most of the last ones where they swing. One usually is after some dose, so a real film may be impure. Growth doesn't count as self-limited where a longer dose of the precursor, or of a co-reactant with Al or Zn, was found to raise the deposit steeply, to several layers. All four functionals put every checked deposition from a halide, a carbonyl or RuO4 too far uphill, by about half of its enthalpy's mean size, so a lack of growth, or etching, may be false even where they agree. This model missed our pass mark against published processes (70% of each outcome right, and temperatures within 50 K, better than guessing their median and 75% in order). So did an earlier version, whose cases guided its changes. It ran at its own doses, on flat faces, and is fitted to no case, but wasn't built blind to any. Growth counted, self-limited or not, at any temperature that the paper tried, unless one foreign solid stayed favoured. The figures are rev-vdW-DF2's. Its new cases are too few for a pass. Of 6 processes that grew the metal, it grew it in 3, but all of those are just old cases with one more dose. In 6 that grew an oxide or a nitride, it grew no metal, but nothing else either. For 7 precursors, its temperatures of decomposition were a mean 219 K from the published ones (42% of the absolute temperature; +162 K with its sign), or 120 K (23%; +40 K) if their carbon can become graphite, against 85 K for guessing their median. Many of the published ones are only upper bounds, and one is disputed. On the old cases, which are no test of the changes, it grew the metal in 19 of the 24 that did (RPBE in 4, and rev-vdW-DF2 in 2 if every adsorbate crowds every other), and wrongly in 3 of the 11 that didn't. It was off by 78 K (16%; +58 K) in 18 lowest reported temperatures of growth, against 47 K for guessing, and by 267 K (50%; +255 K) in 8 of decomposition, or 126 K (24%; +37 K) with graphite, against 86 K. Temperatures outside 50 to 650 °C count as those ends, and without graphite 9 of the 15 precursors didn't decompose below 650 °C. Most of the processes that grew the metal burn the ligands of Ru, Rh or Ir, and none confirms the model's growth from a chloride, or of a silicide or an aluminide. The model also missed our pass mark on published processes for Co, Cu, Ni, Pt, W and four nitrides, with no silicide or aluminide among them. They were listed beforehand, but the model was then changed after runs on closely related cycles, and a few weren't calculated. In rev-vdW-DF2 it grew the metal in 13 of 15 that did (7 if every adsorbate crowds every other, and 4 in RPBE), though two of those were only a Cu precursor's own decomposition. The count stayed at 13 until more of nitrogen's steps were added, which made it 14, but that came after these results had been seen, so the gain is no test. It grew the metal in just 2 of 12 more that had been set aside as poorer tests. It grew a conducting nitride in 2 of 10 that did, and only from 450 °C. Of 28 that gave an oxide, another nitride or nothing, it wrongly grew the conductor in 11 (4 with that crowding), and nothing in 14. With O₂ or O₃ as the only co-reactant, all 12 processes of Co, Cu, Ni and W really gave oxides, but it gave the metal in 7. It was off by a mean 122 K (23% of the absolute temperature; +89 K with its sign) in 11 lowest reported temperatures of growth, most of all on the nitrides, against 79 K for guessing their median. In 11 temperatures of decomposition, many only bounds and none on Cu or Ni, it was off by 264 K (51%; +264 K), or 135 K (26%; +84 K) with graphite, against 66 K. Those figures count as 650 °C the 2 that didn't grow below that, and the 7 that didn't decompose (1 with graphite)."], "members": [{"member": "Mo(110)", "note": "MoCl4 leaves as fast as its vapour pressure in the model allows at 50 °C in optB88-vdW. That rate is an upper bound, and the pressure can be several powers of ten off, so any etching, onset or end of growth there is unsure. Near or below the simulated amounts of O*, DFT's layers rebuild the face or react, so their saturation is unsure, and a real face may go on reacting.", "rev-vdW-DF2": 0.0, "r²SCAN+rVV10": 0.0, "optB88-vdW": 0.0, "RPBE": 0.0}, {"member": "Mo(111)", "note": "MoO3 leaves as fast as its vapour pressure in the model allows at 650 °C in rev-vdW-DF2; 300 to 350 °C in RPBE. That rate is an upper bound, and the pressure can be several powers of ten off, so any etching, onset or end of growth there is unsure. Near or below the simulated amounts of O*, DFT's layers rebuild the face or react, so their saturation is unsure, and a real face may go on reacting.", "rev-vdW-DF2": 0.0, "r²SCAN+rVV10": 0.0, "optB88-vdW": 0.0, "RPBE": 0.0}, {"member": "Mo(321)", "note": "In the model all sites are alike, and each fragment and top has the best place that was found, so on this face every site can act as the step's edge, and the terraces have no paths of their own. Near or below the simulated amounts of O*, DFT's layers rebuild the face or react, so their saturation is unsure, and a real face may go on reacting.", "rev-vdW-DF2": 0.0, "r²SCAN+rVV10": 0.0, "optB88-vdW": 0.0, "RPBE": 0.0}], "agreement": {"margin": 25.0, "all methods but RPBE": {"on_each_member's_sign": {"agree": 0, "disagree": 0, "too_close_to_tell": 3}, "on_each_pair's_order": {"agree": 0, "disagree": 0, "too_close_to_tell": 3}}, "all methods": {"on_each_member's_sign": {"agree": 0, "disagree": 0, "too_close_to_tell": 3}, "on_each_pair's_order": {"agree": 0, "disagree": 0, "too_close_to_tell": 3}}, "r²SCAN+rVV10 against rev-vdW-DF2": {"on_each_member's_sign": {"agree": 0, "disagree": 0, "too_close_to_tell": 3}, "on_each_pair's_order": {"agree": 0, "disagree": 0, "too_close_to_tell": 3}, "mean_difference": 0.0, "mean_absolute_difference_as_percent_of_the_mean_size": null, "mean_absolute_difference_in_changes_between_members_as_percent_of_their_mean_size": null}, "optB88-vdW against rev-vdW-DF2": {"on_each_member's_sign": {"agree": 0, "disagree": 0, "too_close_to_tell": 3}, "on_each_pair's_order": {"agree": 0, "disagree": 0, "too_close_to_tell": 3}, "mean_difference": 0.0, "mean_absolute_difference_as_percent_of_the_mean_size": null, "mean_absolute_difference_in_changes_between_members_as_percent_of_their_mean_size": null}, "RPBE against rev-vdW-DF2": {"on_each_member's_sign": {"agree": 0, "disagree": 0, "too_close_to_tell": 3}, "on_each_pair's_order": {"agree": 0, "disagree": 0, "too_close_to_tell": 3}, "mean_difference": 0.0, "mean_absolute_difference_as_percent_of_the_mean_size": null, "mean_absolute_difference_in_changes_between_members_as_percent_of_their_mean_size": null}}}]}